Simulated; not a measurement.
{"formula": "NdGdS3", "space_group": "Cmcm", "property": "magnetic ground state among collinear orders", "method": {"name": "r²SCAN", "program": "our DFT code", "known_error": "On compounds whose moments are Gd's in our tests, it told rightly whether a magnet has a net moment or is an antiferromagnet in 74 of 88, and gave a net moment to 14 of the 68 antiferromagnets. Its competing phases and elements may have used any of our builds. Put on one zero, their energies agreed within 0.13 meV per atom in nine of ten, but about one magnetic run in fifty ended in another state."}, "notes": ["The moments are spins alone, and a site's is that within a sphere whose radius is about 0.4 of its atom's shortest bond.", "Nd is calculated as trivalent, with its 4f electrons held in the core, so their moment and levels are left out. Its PAW file is pslibrary's, regenerated with an added f projector that was set by agreement with VASP."], "caution": "Some of these results are doubtful; see the notes after them.", "structure": {"cell": {"a": 3.925, "b": 12.874, "c": 9.636}, "sites": [["Nd", "4c", 0, 0.2521, 0.25], ["Gd", "4a", 0, 0, 0], ["S", "4c", 0, 0.9064, 0.25], ["S", "8f", 0, 0.3563, 0.5675]], "relaxed_in": "r²SCAN", "starting_structure": "a guess, made by putting other elements into another crystal's structure, and relaxing or resizing it with learned potentials"}, "values": {"magnetic_order_without_the_4f_moments_of_Nd": "ferromagnetic", "kind_of_order_is_decided_in_this_method": false, "net_moment_without_the_4f_moments_of_Nd_μB_per_formula_unit": 7.0, "magnetisation_without_the_4f_moments_of_Nd_T": 0.67, "site_moments_without_the_4f_moments_of_Nd_μB": {"Gd": 6.95}, "list_of_orders": [{"order": "parallel spins", "energy_meV_per_magnetic_atom": 0}, {"order": "spins opposed in none of the Gd–Gd pairs at 3.92 Å, half at 4.82 Å and none at 6.73 Å", "energy_meV_per_magnetic_atom": 0.0}, {"order": "spins opposed in none of the Gd–Gd pairs at 3.92 Å, none at 4.82 Å and all at 6.73 Å", "energy_meV_per_magnetic_atom": 0.1}, {"order": "spins opposed in none of the Gd–Gd pairs at 3.92 Å, half at 4.82 Å and all at 6.73 Å", "energy_meV_per_magnetic_atom": 0.1}, {"order": "spins opposed in all of the Gd–Gd pairs at 3.92 Å, none at 4.82 Å and half at 6.73 Å", "energy_meV_per_magnetic_atom": 0.6}]}, "ground_state": {"method": "r²SCAN", "program": "our DFT code", "energy_above_hull_meV_per_atom": 13}, "notes_on_the_results": {"notes": ["By their coarse meshes of k-points, the list's energies can be several meV off.", "Another structure of this formula, one built by analogy with a form of NdTmS₃, in space group P2_1/m, lies 9 meV per atom below the crystal.", "The magnetic order is undecided, since the lowest states are too close to rank with confidence. One of them has opposed spins and no net moment, and the values are for another.", "This is the lowest state found from nine collinear starts. The list's distances and energies, per Gd, are from rougher runs with fewer k-points, on the structure relaxed from parallel spins. An order that turns over less often, as with two layers up and two down, or unevenly, as with one spin in four, lies closer to parallel spins, at 0.0 meV per Gd with the full k-points, but isn't counted as the best other state. The gap depends on the order: in r²SCAN and on the same k-points, another state, with opposed spins and no net moment, has a gap that is 0.20 eV wider. The list leaves out further states, from +0.1 up.", "At its size, the gap in r²SCAN is typically 20 to 40% too narrow, by our tests, and can be under half the real one."]}}